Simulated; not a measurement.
{"series": "The wires of Os (hcp) along [10-10]", "what_changes": "the diameter, and with it the cross-section's shape and any surplus element", "about": "These values are gathered from the members' own records, and the series may have further members that aren't given here. A pair of members is compared in the methods that have both. The methods disagree on it if two put it in opposite orders, each by more than any stated margin, and it's otherwise too close to tell if one is within that margin. Signs are counted likewise. A percentage is null where the mean size is within the margin. Agreement between methods doesn't show that they're right.", "quantities": [{"quantity": "the ballistic conductance per area along [10-10], in 1/(fΩ m²)", "methods_and_checks": [{"for": ["0.48 nm, of Os6", "1.65 nm, of Os72", "1.86 nm, of Os92"], "about": "Plane-wave DFT in VASP, for perfect, free-standing cuts through the crystal, relaxed in r²SCAN in their shortest repeat, and scaled to each other method's lattice. Sizes are nominal. The ballistic conductance counts the open channels at 300 K, and isn't a resistivity. It hasn't been checked against measurements."}, {"for": ["0.55 nm, of Os8", "0.87 nm, of Os20", "0.95 nm, of Os24", "1.16 nm, of Os36"], "about": "Plane-wave DFT in VASP, for perfect, free-standing cuts through the crystal, relaxed in r²SCAN in their shortest repeat, and scaled to each other method's lattice. PBEsol+SOC has spin–orbit coupling. Sizes are nominal. The ballistic conductance counts the open channels at 300 K, and isn't a resistivity. It hasn't been checked against measurements."}], "members": [{"member": "0.48 nm, of Os6", "note": "It has moments in r²SCAN, unlike the bulk in these runs. r²SCAN tends to overestimate a metal's moments, so they may be too large or spurious.", "r²SCAN": 1.1, "PBEsol": 1.62, "RPBE": 1.44}, {"member": "0.55 nm, of Os8", "note": "It has moments in r²SCAN, unlike the bulk in these runs. r²SCAN tends to overestimate a metal's moments, so they may be too large or spurious. The methods differ by over half on the largest moment, which is part of their spread. Its moments gain only 5 meV, on few k-points, and weren't checked on denser ones, which removed some such gains in other wires. In r²SCAN a start from larger moments didn't settle or gave no result.", "r²SCAN": 1.37, "PBEsol": 1.62, "RPBE": 1.58, "PBEsol+SOC": 1.36}, {"member": "0.87 nm, of Os20", "note": "It has moments in r²SCAN, unlike the bulk in these runs. r²SCAN tends to overestimate a metal's moments, so they may be too large or spurious. The methods differ by over half on the largest moment, which is part of their spread.", "r²SCAN": 0.686, "PBEsol": 0.773, "RPBE": 0.746, "PBEsol+SOC": 0.615}, {"member": "0.95 nm, of Os24", "note": "It has moments in r²SCAN, unlike the bulk in these runs. r²SCAN tends to overestimate a metal's moments, so they may be too large or spurious. The methods differ by over half on the largest moment, which is part of their spread. PBEsol's state has some spin, which PBEsol+SOC leaves out, so their difference needn't have the size, or even the sign, of spin–orbit coupling's own effect.", "r²SCAN": 0.54, "PBEsol": 0.749, "RPBE": 0.638, "PBEsol+SOC": 0.58}, {"member": "1.16 nm, of Os36", "note": "It has moments in r²SCAN, unlike the bulk in these runs. r²SCAN tends to overestimate a metal's moments, so they may be too large or spurious. The methods differ by over half on the largest moment, which is part of their spread.", "r²SCAN": 0.523, "PBEsol": 0.692, "RPBE": 0.627, "PBEsol+SOC": 0.403}, {"member": "1.65 nm, of Os72", "r²SCAN": 0.436, "PBEsol": 0.451, "RPBE": 0.44}, {"member": "1.86 nm, of Os92", "note": "It has moments in r²SCAN, unlike the bulk in these runs. r²SCAN tends to overestimate a metal's moments, so they may be too large or spurious. Its moments gain only 3 meV, on few k-points, and weren't checked on denser ones, which removed some such gains in other wires. ", "PBEsol": 0.397, "RPBE": 0.394}], "agreement": {"margin": 0.03, "all methods": {"on_each_member's_sign": {"agree": 7, "disagree": 0}, "on_each_pair's_order": {"agree": 18, "disagree": 0, "too_close_to_tell": 3}}, "RPBE against PBEsol": {"on_each_member's_sign": {"agree": 7, "disagree": 0}, "on_each_pair's_order": {"agree": 18, "disagree": 0, "too_close_to_tell": 3}, "mean_difference": -0.0624, "mean_absolute_difference_as_percent_of_the_mean_size": 6.9, "mean_absolute_difference_in_changes_between_members_as_percent_of_their_mean_size": 12.6}, "r²SCAN against PBEsol": {"on_each_member's_sign": {"agree": 6, "disagree": 0}, "on_each_pair's_order": {"agree": 12, "disagree": 0, "too_close_to_tell": 3}, "mean_difference": -0.208, "mean_absolute_difference_as_percent_of_the_mean_size": 21.2, "mean_absolute_difference_in_changes_between_members_as_percent_of_their_mean_size": 35.3}, "PBEsol+SOC against PBEsol": {"on_each_member's_sign": {"agree": 4, "disagree": 0}, "on_each_pair's_order": {"agree": 5, "disagree": 0, "too_close_to_tell": 1}, "mean_difference": -0.219, "mean_absolute_difference_as_percent_of_the_mean_size": 22.8, "mean_absolute_difference_in_changes_between_members_as_percent_of_their_mean_size": 17.2}}}, {"quantity": "the excess energy over the bulk and any surplus element, for the nominal surface, in J/m²", "methods_and_checks": [{"for": ["0.48 nm, of Os6", "1.65 nm, of Os72", "1.86 nm, of Os92"], "about": "Plane-wave DFT in VASP, for perfect, free-standing cuts through the crystal, relaxed in r²SCAN in their shortest repeat, and scaled to each other method's lattice. Sizes are nominal. The ballistic conductance counts the open channels at 300 K, and isn't a resistivity. It hasn't been checked against measurements."}, {"for": ["0.55 nm, of Os8", "0.87 nm, of Os20", "0.95 nm, of Os24", "1.16 nm, of Os36"], "about": "Plane-wave DFT in VASP, for perfect, free-standing cuts through the crystal, relaxed in r²SCAN in their shortest repeat, and scaled to each other method's lattice. PBEsol+SOC has spin–orbit coupling. Sizes are nominal. The ballistic conductance counts the open channels at 300 K, and isn't a resistivity. It hasn't been checked against measurements."}], "members": [{"member": "0.48 nm, of Os6", "note": "It has moments in r²SCAN, unlike the bulk in these runs. r²SCAN tends to overestimate a metal's moments, so they may be too large or spurious.", "r²SCAN": 3.96, "PBEsol": 4.29, "RPBE": 3.47}, {"member": "0.55 nm, of Os8", "note": "It has moments in r²SCAN, unlike the bulk in these runs. r²SCAN tends to overestimate a metal's moments, so they may be too large or spurious. The methods differ by over half on the largest moment, which is part of their spread. Its moments gain only 5 meV, on few k-points, and weren't checked on denser ones, which removed some such gains in other wires. In r²SCAN a start from larger moments didn't settle or gave no result.", "r²SCAN": 3.9, "PBEsol": 4.13, "RPBE": 3.36}, {"member": "0.87 nm, of Os20", "note": "It has moments in r²SCAN, unlike the bulk in these runs. r²SCAN tends to overestimate a metal's moments, so they may be too large or spurious. The methods differ by over half on the largest moment, which is part of their spread.", "r²SCAN": 4.09, "PBEsol": 4.31, "RPBE": 3.55}, {"member": "0.95 nm, of Os24", "note": "It has moments in r²SCAN, unlike the bulk in these runs. r²SCAN tends to overestimate a metal's moments, so they may be too large or spurious. The methods differ by over half on the largest moment, which is part of their spread. PBEsol's state has some spin, which PBEsol+SOC leaves out, so their difference needn't have the size, or even the sign, of spin–orbit coupling's own effect.", "r²SCAN": 4.01, "PBEsol": 4.23, "RPBE": 3.48}, {"member": "1.16 nm, of Os36", "note": "It has moments in r²SCAN, unlike the bulk in these runs. r²SCAN tends to overestimate a metal's moments, so they may be too large or spurious. The methods differ by over half on the largest moment, which is part of their spread.", "r²SCAN": 4.05, "PBEsol": 4.27, "RPBE": 3.52}, {"member": "1.65 nm, of Os72", "r²SCAN": 3.99, "PBEsol": 4.19, "RPBE": 3.46}, {"member": "1.86 nm, of Os92", "note": "It has moments in r²SCAN, unlike the bulk in these runs. r²SCAN tends to overestimate a metal's moments, so they may be too large or spurious. Its moments gain only 3 meV, on few k-points, and weren't checked on denser ones, which removed some such gains in other wires. ", "PBEsol": 4.2, "RPBE": 3.47}], "agreement": {"margin": 0.03, "all methods": {"on_each_member's_sign": {"agree": 7, "disagree": 0}, "on_each_pair's_order": {"agree": 12, "disagree": 1, "too_close_to_tell": 8}}, "RPBE against PBEsol": {"on_each_member's_sign": {"agree": 7, "disagree": 0}, "on_each_pair's_order": {"agree": 12, "disagree": 0, "too_close_to_tell": 9}, "mean_difference": -0.759, "mean_absolute_difference_as_percent_of_the_mean_size": 17.9, "mean_absolute_difference_in_changes_between_members_as_percent_of_their_mean_size": 44.4}, "r²SCAN against PBEsol": {"on_each_member's_sign": {"agree": 6, "disagree": 0}, "on_each_pair's_order": {"agree": 10, "disagree": 1, "too_close_to_tell": 4}, "mean_difference": -0.237, "mean_absolute_difference_as_percent_of_the_mean_size": 5.6, "mean_absolute_difference_in_changes_between_members_as_percent_of_their_mean_size": 54.8}}}]}